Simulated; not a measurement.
{"series": "added HF, on bare amorphous Al₂O₃", "what_changes": "the coverage", "about": "These values are gathered from the members' own records, and the series may have further members that aren't given here. A pair of members is compared in the methods that have both. The methods disagree on it if two put it in opposite orders, each by more than any stated margin, and it's otherwise too close to tell if one is within that margin. Signs are counted likewise. A percentage is null where the mean size is within the margin. Agreement between methods doesn't show that they're right.", "quantities": [{"quantity": "the mean energy of HF(g) → HF(surface, split or whole), in eV", "methods_and_checks": ["r²SCAN+rVV10, on the lowest structures that a search on learned potentials and DFT's relaxations found. A mean or a change counts from the starting surface. RPBE, rev-vdW-DF2 and HSE06 are single points on the r²SCAN+rVV10 structures and lattice, and of those only rev-vdW-DF2 has dispersion. The cell keeps the untreated lattice, so a modified layer can be strained. Energies have no zero-point, thermal or spin–orbit terms, and none is a barrier. These values haven't been checked against measurements."], "members": [{"member": "0.9 per nm²", "note": "Back bonds broken in the cell: 1. Added atoms that lie beneath a neighbour, other than H on N, O or a halogen: 0. Still whole: 0 of the 1 HF. New bonds among the surface's own atoms: 2 Al–O.", "r²SCAN+rVV10": -2.8, "RPBE": -2.3, "rev-vdW-DF2": -2.65, "HSE06": -2.54}, {"member": "2.7 per nm²", "note": "Back bonds broken in the cell: 2. Added atoms that lie beneath a neighbour, other than H on N, O or a halogen: 1. Atoms other than H, N, O, S and halogens that lie over 1.2 Å from the starting places that they best match: 1 Al (up to 1.9 Å; 1 lifted by over 1.5 Å, and at most 1.8). Still whole: 0 of the 3 HF. New bonds among the surface's own atoms: 5 Al–O.", "r²SCAN+rVV10": -2.38, "RPBE": -1.85, "rev-vdW-DF2": -2.18, "HSE06": -2.17}, {"member": "5.4 per nm²", "note": "Back bonds broken in the cell: 5. Added atoms that lie beneath a neighbour, other than H on N, O or a halogen: 1. Atoms other than H, N, O, S and halogens that lie over 1.2 Å from the starting places that they best match: 1 Al (up to 1.5 Å). Still whole: 0 of the 6 HF. New bonds among the surface's own atoms: 4 Al–O. Its own record lists a doubt.", "r²SCAN+rVV10": -1.89, "RPBE": -1.16, "rev-vdW-DF2": -1.65, "HSE06": -1.58}, {"member": "7.2 per nm²", "note": "Back bonds broken in the cell: 12. Added atoms that lie beneath a neighbour, other than H on N, O or a halogen: 1. Atoms other than H, N, O, S and halogens that lie over 1.2 Å from the starting places that they best match: 4 Al (up to 3.5 Å; 2 lifted by over 1.5 Å, and at most 3.3). Still whole: 0 of the 8 HF. New bonds among the surface's own atoms: 11 Al–O.", "r²SCAN+rVV10": -1.74, "RPBE": -1.34, "rev-vdW-DF2": -1.6, "HSE06": -1.58}, {"member": "9.9 per nm²", "note": "Back bonds broken in the cell: 12. Added atoms that lie beneath a neighbour, other than H on N, O or a halogen: 5. Atoms other than H, N, O, S and halogens that lie over 1.2 Å from the starting places that they best match: 6 Al (up to 2.9 Å; 2 lifted by over 1.5 Å, and at most 2.4). Still whole: 0 of the 11 HF. New bonds among the surface's own atoms: 8 Al–O. Formed, and still on the surface: 3 H₂O (3 bonded to an atom of the surface). Its own record lists a doubt.", "r²SCAN+rVV10": -1.62, "RPBE": -1.1, "rev-vdW-DF2": -1.45, "HSE06": -1.37}, {"member": "14.4 per nm²", "note": "Back bonds broken in the cell: 18. Added atoms that lie beneath a neighbour, other than H on N, O or a halogen: 5. Atoms other than H, N, O, S and halogens that lie over 1.2 Å from the starting places that they best match: 5 Al (up to 4.4 Å; 4 lifted by over 1.5 Å, and at most 2.6). Still whole: 0 of the 16 HF. New bonds among the surface's own atoms: 7 Al–O. Formed, and still on the surface: 4 H₂O (3 bonded to an atom of the surface). Its own record lists a doubt.", "r²SCAN+rVV10": -1.51, "RPBE": -0.97, "rev-vdW-DF2": -1.33, "HSE06": -1.26}], "agreement": {"margin": 0.03, "all methods": {"on_each_member's_sign": {"agree": 6, "disagree": 0}, "on_each_pair's_order": {"agree": 14, "disagree": 1}}, "RPBE against r²SCAN+rVV10": {"on_each_member's_sign": {"agree": 6, "disagree": 0}, "on_each_pair's_order": {"agree": 14, "disagree": 1}, "mean_difference": 0.537, "mean_absolute_difference_as_percent_of_the_mean_size": 27.0, "mean_absolute_difference_in_changes_between_members_as_percent_of_their_mean_size": 20.0}, "rev-vdW-DF2 against r²SCAN+rVV10": {"on_each_member's_sign": {"agree": 6, "disagree": 0}, "on_each_pair's_order": {"agree": 15, "disagree": 0}, "mean_difference": 0.18, "mean_absolute_difference_as_percent_of_the_mean_size": 9.0, "mean_absolute_difference_in_changes_between_members_as_percent_of_their_mean_size": 7.4}, "HSE06 against r²SCAN+rVV10": {"on_each_member's_sign": {"agree": 6, "disagree": 0}, "on_each_pair's_order": {"agree": 14, "disagree": 0, "too_close_to_tell": 1}, "mean_difference": 0.24, "mean_absolute_difference_as_percent_of_the_mean_size": 12.1, "mean_absolute_difference_in_changes_between_members_as_percent_of_their_mean_size": 10.1}}}, {"quantity": "the rise of the vacuum level over the slab's inside, in eV", "methods_and_checks": ["r²SCAN+rVV10, on the lowest structures that a search on learned potentials and DFT's relaxations found. A mean or a change counts from the starting surface. RPBE, rev-vdW-DF2 and HSE06 are single points on the r²SCAN+rVV10 structures and lattice, and of those only rev-vdW-DF2 has dispersion. The cell keeps the untreated lattice, so a modified layer can be strained. Energies have no zero-point, thermal or spin–orbit terms, and none is a barrier. These values haven't been checked against measurements. A rebuilt layer's shift of levels depends on the structure that its search ended in, which all the methods share. In 76 such layers a second search moved it by a mean 22% (0.24 eV) in r²SCAN+rVV10, and by up to 2 eV, with a change of sign. It moved 78 plain overlayers' shifts by a mean 4%, and seven of those by 0.05 to 0.5 eV."], "members": [{"member": "0.9 per nm²", "r²SCAN+rVV10": 0.23, "RPBE": 0.24, "rev-vdW-DF2": 0.22, "HSE06": 0.25}, {"member": "2.7 per nm²", "r²SCAN+rVV10": 0.63, "RPBE": 0.64, "rev-vdW-DF2": 0.61, "HSE06": 0.66}, {"member": "5.4 per nm²", "note": "Its own record lists a doubt.", "r²SCAN+rVV10": -0.91, "RPBE": -0.86, "rev-vdW-DF2": -0.88, "HSE06": -0.91}, {"member": "7.2 per nm²", "r²SCAN+rVV10": 0.55, "RPBE": 0.6, "rev-vdW-DF2": 0.52, "HSE06": 0.6}, {"member": "9.9 per nm²", "note": "Its own record lists a doubt.", "r²SCAN+rVV10": 0.09, "RPBE": 0.12, "rev-vdW-DF2": 0.07, "HSE06": 0.13}, {"member": "14.4 per nm²", "note": "Its own record lists a doubt.", "r²SCAN+rVV10": -0.07, "RPBE": -0.03, "rev-vdW-DF2": -0.1, "HSE06": -0.02}], "agreement": {"margin": 0.03, "all methods": {"on_each_member's_sign": {"agree": 5, "disagree": 0, "too_close_to_tell": 1}, "on_each_pair's_order": {"agree": 15, "disagree": 0}}, "RPBE against r²SCAN+rVV10": {"on_each_member's_sign": {"agree": 5, "disagree": 0, "too_close_to_tell": 1}, "on_each_pair's_order": {"agree": 15, "disagree": 0}, "mean_difference": 0.0317, "mean_absolute_difference_as_percent_of_the_mean_size": 7.7, "mean_absolute_difference_in_changes_between_members_as_percent_of_their_mean_size": 3.4}, "rev-vdW-DF2 against r²SCAN+rVV10": {"on_each_member's_sign": {"agree": 6, "disagree": 0}, "on_each_pair's_order": {"agree": 15, "disagree": 0}, "mean_difference": -0.0133, "mean_absolute_difference_as_percent_of_the_mean_size": 5.6, "mean_absolute_difference_in_changes_between_members_as_percent_of_their_mean_size": 3.7}, "HSE06 against r²SCAN+rVV10": {"on_each_member's_sign": {"agree": 5, "disagree": 0, "too_close_to_tell": 1}, "on_each_pair's_order": {"agree": 15, "disagree": 0}, "mean_difference": 0.0317, "mean_absolute_difference_as_percent_of_the_mean_size": 7.7, "mean_absolute_difference_in_changes_between_members_as_percent_of_their_mean_size": 3.6}}}, {"quantity": "the energy to take off AlF₃(g), in eV", "methods_and_checks": ["r²SCAN+rVV10. Each value is one local removal from the lowest structure that a search found, with ligands from within 5 Å. What stays behind was only relaxed, so a value is an upper bound, and can jump by several eV between members with the atom that was within reach and how well its hole heals. All the methods share those structures, so their agreement doesn't make such a jump a trend in etching. None has been checked against a measurement. RPBE, rev-vdW-DF2 and HSE06 are single points on the r²SCAN+rVV10 structures and lattice, and of those only rev-vdW-DF2 has dispersion. The cell keeps the untreated lattice, so a modified layer can be strained. Energies have no zero-point, thermal or spin–orbit terms, and none is a barrier."], "members": [{"member": "2.7 per nm²", "note": "Bonds cut: 4 Al–O and 3 Al–F. It had 1 of its 3 ligands, and took 2 from other atoms.", "r²SCAN+rVV10": 5.55, "RPBE": 4.05, "rev-vdW-DF2": 4.84, "HSE06": 5.09}, {"member": "5.4 per nm²", "note": "Bonds cut: 3 Al–O and 4 Al–F. It had 1 of its 3 ligands, and took 2 from other atoms. Its own record lists a doubt.", "r²SCAN+rVV10": 5.78, "RPBE": 3.37, "rev-vdW-DF2": 4.99, "HSE06": 4.85}, {"member": "7.2 per nm²", "note": "Bonds cut: 1 Al–O. It had 3 of its 3 ligands already.", "r²SCAN+rVV10": 3.1, "RPBE": 2.22, "rev-vdW-DF2": 2.83, "HSE06": 2.74}, {"member": "9.9 per nm²", "note": "Bonds cut: 3 Al–O and 1 Al–F. It had 2 of its 3 ligands, and took 1 from other atoms. Its own record lists a doubt.", "r²SCAN+rVV10": 4.52, "RPBE": 3.05, "rev-vdW-DF2": 4.08, "HSE06": 3.82}, {"member": "14.4 per nm²", "note": "Bonds cut: 2 Al–F. It had 3 of its 3 ligands already. Its own record lists a doubt.", "r²SCAN+rVV10": 3.15, "RPBE": 1.92, "rev-vdW-DF2": 2.77, "HSE06": 2.53}], "agreement": {"margin": 0.03, "all methods": {"on_each_member's_sign": {"agree": 5, "disagree": 0}, "on_each_pair's_order": {"agree": 8, "disagree": 2}}, "RPBE against r²SCAN+rVV10": {"on_each_member's_sign": {"agree": 5, "disagree": 0}, "on_each_pair's_order": {"agree": 8, "disagree": 2}, "mean_difference": -1.5, "mean_absolute_difference_as_percent_of_the_mean_size": 33.9, "mean_absolute_difference_in_changes_between_members_as_percent_of_their_mean_size": 42.9}, "rev-vdW-DF2 against r²SCAN+rVV10": {"on_each_member's_sign": {"agree": 5, "disagree": 0}, "on_each_pair's_order": {"agree": 9, "disagree": 1}, "mean_difference": -0.518, "mean_absolute_difference_as_percent_of_the_mean_size": 11.7, "mean_absolute_difference_in_changes_between_members_as_percent_of_their_mean_size": 17.7}, "HSE06 against r²SCAN+rVV10": {"on_each_member's_sign": {"agree": 5, "disagree": 0}, "on_each_pair's_order": {"agree": 8, "disagree": 2}, "mean_difference": -0.614, "mean_absolute_difference_as_percent_of_the_mean_size": 13.9, "mean_absolute_difference_in_changes_between_members_as_percent_of_their_mean_size": 17.8}}}, {"quantity": "the energy to take off H₂O(g), in eV", "methods_and_checks": ["r²SCAN+rVV10. Each value is one local removal from the lowest structure that a search found, with ligands from within 5 Å. What stays behind was only relaxed, so a value is an upper bound, and can jump by several eV between members with the atom that was within reach and how well its hole heals. All the methods share those structures, so their agreement doesn't make such a jump a trend in etching. None has been checked against a measurement. RPBE, rev-vdW-DF2 and HSE06 are single points on the r²SCAN+rVV10 structures and lattice, and of those only rev-vdW-DF2 has dispersion. The cell keeps the untreated lattice, so a modified layer can be strained. Energies have no zero-point, thermal or spin–orbit terms, and none is a barrier."], "members": [{"member": "2.7 per nm²", "note": "Bonds cut: 2 Al–O and 1 O–H. It had 1 of its 2 ligands, and took 1 from other atoms.", "r²SCAN+rVV10": 3.3, "RPBE": 2.45, "rev-vdW-DF2": 2.96, "HSE06": 3.03}, {"member": "5.4 per nm²", "note": "Bonds cut: 3 Al–O and 2 O–H. It had none of its 2 ligands, and took 2 from other atoms. Its own record lists a doubt.", "r²SCAN+rVV10": 1.44, "RPBE": -0.02, "rev-vdW-DF2": 1.05, "HSE06": 0.87}, {"member": "7.2 per nm²", "note": "Bonds cut: 2 Al–O and 1 O–H. It had 1 of its 2 ligands, and took 1 from other atoms.", "r²SCAN+rVV10": 1.3, "RPBE": 0.86, "rev-vdW-DF2": 1.26, "HSE06": 1.1}, {"member": "9.9 per nm²", "note": "Bonds cut: 1 Al–O. It had 2 of its 2 ligands already. Its own record lists a doubt.", "r²SCAN+rVV10": 1.02, "RPBE": 0.27, "rev-vdW-DF2": 0.85, "HSE06": 0.62}, {"member": "14.4 per nm²", "note": "Bonds cut: none. It had 2 of its 2 ligands already. Its own record lists a doubt.", "r²SCAN+rVV10": 0.92, "RPBE": 0.22, "rev-vdW-DF2": 0.78, "HSE06": 0.64}], "agreement": {"margin": 0.03, "all methods": {"on_each_member's_sign": {"agree": 4, "disagree": 0, "too_close_to_tell": 1}, "on_each_pair's_order": {"agree": 6, "disagree": 3, "too_close_to_tell": 1}}, "RPBE against r²SCAN+rVV10": {"on_each_member's_sign": {"agree": 4, "disagree": 0, "too_close_to_tell": 1}, "on_each_pair's_order": {"agree": 7, "disagree": 3}, "mean_difference": -0.84, "mean_absolute_difference_as_percent_of_the_mean_size": 52.6, "mean_absolute_difference_in_changes_between_members_as_percent_of_their_mean_size": 42.3}, "rev-vdW-DF2 against r²SCAN+rVV10": {"on_each_member's_sign": {"agree": 5, "disagree": 0}, "on_each_pair's_order": {"agree": 9, "disagree": 1}, "mean_difference": -0.216, "mean_absolute_difference_as_percent_of_the_mean_size": 13.5, "mean_absolute_difference_in_changes_between_members_as_percent_of_their_mean_size": 17.4}, "HSE06 against r²SCAN+rVV10": {"on_each_member's_sign": {"agree": 5, "disagree": 0}, "on_each_pair's_order": {"agree": 8, "disagree": 1, "too_close_to_tell": 1}, "mean_difference": -0.344, "mean_absolute_difference_as_percent_of_the_mean_size": 21.6, "mean_absolute_difference_in_changes_between_members_as_percent_of_their_mean_size": 16.8}}}]}